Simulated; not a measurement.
{"series": "Selective deposition: each precursor on a layer of BuSH [butanethiol] on amorphous MoO₃ with 4.1 OH per nm² (a model of molybdenum's native oxide)", "what_changes": "the precursor", "about": "These values are gathered from the members' own records, and the series may have further members that aren't given here. A pair of members is compared in the methods that have both. The methods disagree on it if two put it in opposite orders, each by more than any stated margin, and it's otherwise too close to tell if one is within that margin. Signs are counted likewise. A percentage is null where the mean size is within the margin. Agreement between methods doesn't show that they're right.", "quantities": [{"quantity": "the whole precursor's adsorption energy on the full layer, in eV", "methods_and_checks": ["Plane-wave PAW DFT on slabs in the DFT code. Learned potentials proposed the structures, r²SCAN+rVV10 converged them, and any other method is a single point on those. Energies have no zero-point terms. Each member has the fastest of its searched reactions, by transition-state theory at 250 °C and 10 Pa, so the sort can change along the series. A product can fall back until its by-product leaves, or until a further step uses it up, which is assumed to take a second. An H atom that splits off an arriving molecule on a metal is assumed not to return. The layer is one packing in a small periodic cell, on an ideal slab, and a missing molecule repeats in every cell. A real layer has a range of gaps, and boundaries and dirt, and can spread aside to make room. A co-reactant can also change it, as by hydrolysing a silane's remaining ligands. So these numbers don't say whether a real film grows. No barrier in a layer has been checked against a measurement. Forty cases on layers were searched again, from another seed and with twice the effort. In r²SCAN+rVV10, 76 bound states moved by 0.06 eV on average (5% of the binding), and three were lower by 0.2 to 0.9 eV. 126 reactions' tops moved by 0.15 eV (13% of their mean distance from the gas's level): 12 were lower by 0.2 to 1.3 eV, and 14 higher by 0.2 to 1.0. So the fastest rate at 250 °C moved over a hundredfold on 17 of 75 faces. Both searches share their potentials and their rules for sites, and can miss the same path. These are calculated steps on ideal slabs, and no forecast of whether or where a film grows, even where the methods agree. A rule that we built on such steps called 22 of 50 published cases of selective deposition rightly (44%), where always saying “no selectivity” gets 25."], "members": [{"member": "Hf(NMe₂)₄ [tetrakis(dimethylamido)hafnium]", "r²SCAN+rVV10": -0.95, "rev-vdW-DF2": -0.83, "optB88-vdW": -1.28, "HSE06-D3(BJ)": -0.89}, {"member": "HfCl₄ [hafnium tetrachloride]", "r²SCAN+rVV10": -0.56, "rev-vdW-DF2": -0.4, "optB88-vdW": -0.68, "HSE06-D3(BJ)": -0.43}, {"member": "MoCl₅ [molybdenum pentachloride]", "r²SCAN+rVV10": -0.74, "rev-vdW-DF2": -0.69, "optB88-vdW": -0.97, "HSE06-D3(BJ)": -0.9}, {"member": "MoO₂Cl₂ [dichlorodioxomolybdenum]", "r²SCAN+rVV10": -0.61, "rev-vdW-DF2": -0.51, "optB88-vdW": -0.77, "HSE06-D3(BJ)": -0.73}, {"member": "Ru(EtCp)₂ [bis(ethylcyclopentadienyl)ruthenium]", "r²SCAN+rVV10": -0.91, "rev-vdW-DF2": -0.83, "optB88-vdW": -1.21, "HSE06-D3(BJ)": -0.94}]}, {"quantity": "the energy of the fastest reaction's top on the full layer, from the reactants, in eV"}, {"quantity": "the whole precursor's adsorption energy on the layer with one molecule missing, in eV", "methods_and_checks": ["Plane-wave PAW DFT on slabs in the DFT code. Learned potentials proposed the structures, r²SCAN+rVV10 converged them, and any other method is a single point on those. Energies have no zero-point terms. Each member has the fastest of its searched reactions, by transition-state theory at 250 °C and 10 Pa, so the sort can change along the series. A product can fall back until its by-product leaves, or until a further step uses it up, which is assumed to take a second. An H atom that splits off an arriving molecule on a metal is assumed not to return. The layer is one packing in a small periodic cell, on an ideal slab, and a missing molecule repeats in every cell. A real layer has a range of gaps, and boundaries and dirt, and can spread aside to make room. A co-reactant can also change it, as by hydrolysing a silane's remaining ligands. So these numbers don't say whether a real film grows. No barrier in a layer has been checked against a measurement. Forty cases on layers were searched again, from another seed and with twice the effort. In r²SCAN+rVV10, 76 bound states moved by 0.06 eV on average (5% of the binding), and three were lower by 0.2 to 0.9 eV. 126 reactions' tops moved by 0.15 eV (13% of their mean distance from the gas's level): 12 were lower by 0.2 to 1.3 eV, and 14 higher by 0.2 to 1.0. So the fastest rate at 250 °C moved over a hundredfold on 17 of 75 faces. Both searches share their potentials and their rules for sites, and can miss the same path. These are calculated steps on ideal slabs, and no forecast of whether or where a film grows, even where the methods agree. A rule that we built on such steps called 22 of 50 published cases of selective deposition rightly (44%), where always saying “no selectivity” gets 25."], "members": [{"member": "Hf(NMe₂)₄ [tetrakis(dimethylamido)hafnium]", "r²SCAN+rVV10": -0.98, "rev-vdW-DF2": -0.87, "optB88-vdW": -1.34, "HSE06-D3(BJ)": -0.78}, {"member": "HfCl₄ [hafnium tetrachloride]", "r²SCAN+rVV10": -1.34, "rev-vdW-DF2": -1.12, "optB88-vdW": -1.35, "HSE06-D3(BJ)": -1.32}, {"member": "MoCl₅ [molybdenum pentachloride]", "r²SCAN+rVV10": -0.87, "rev-vdW-DF2": -0.79, "optB88-vdW": -1.11, "HSE06-D3(BJ)": -1.12}, {"member": "MoO₂Cl₂ [dichlorodioxomolybdenum]", "r²SCAN+rVV10": -1.0, "rev-vdW-DF2": -0.82, "optB88-vdW": -1.07, "HSE06-D3(BJ)": -1.04}, {"member": "Ru(EtCp)₂ [bis(ethylcyclopentadienyl)ruthenium]", "r²SCAN+rVV10": -0.99, "rev-vdW-DF2": -0.89, "optB88-vdW": -1.38, "HSE06-D3(BJ)": -0.83}]}, {"quantity": "the energy of the fastest reaction's top on the layer with one molecule missing, from the reactants, in eV"}]}